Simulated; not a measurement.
{"series": "Adsorption of NHx on TiN(111), with a full layer of O in the places of the next N, beyond DFT", "what_changes": "the number of H", "about": "These values are gathered from the members' own records, and the series may have further members that aren't given here. A pair of members is compared in the methods that have both. The methods disagree on it if two put it in opposite orders, each by more than any stated margin, and it's otherwise too close to tell if one is within that margin. Signs are counted likewise. A percentage is null where the mean size is within the margin. Agreement between methods doesn't show that they're right.", "quantities": [{"quantity": "adsorption energy, in eV", "methods_and_checks": ["Plane-wave PAW DFT, with one adsorbate in a periodic slab's cell. A learned potential proposed the poses, r²SCAN+rVV10 relaxed the best, and the other functionals took its lowest structure, which they relaxed again on metals and left as it was elsewhere, so another form may be lower in them. Each value is for the lowest structure found in which the adsorbate stays whole, counted from the clean slab and the free adsorbate, and is negative for binding. A member that reacted in every start, or in effect in its lowest structure, is missing. Reactions weren't searched for and no barrier was calculated, so a member with no remark on a lower product may be only metastable too. Members can also differ in their cell, as each one's coverage shows, and unlike surfaces in their slab's thickness and in how fully they're ended. The methods beyond DFT are single points on r²SCAN+rVV10's structures. The RPA takes the whole slab and PBEsol's orbitals, and rSE adds renormalised single excitations. A CCSD(T)-corrected value is RPA+rSE's on the slab, or failing that r²SCAN+rVV10's, plus CCSD(T)'s difference from it on a capped cluster."], "members": [{"member": "N", "note": "1.1 per nm²; N bonded to the surface's Ti at 1.97 Å, with 6 Ti–N and 1 Ti–O bonds of the slab opened, reaching below the outermost atoms; in r²SCAN+rVV10 its class is unchecked against measurements; in RPA its class is unchecked against measurements", "RPA": -1.41, "r²SCAN+rVV10": -1.86, "rev-vdW-DF2": -2.35, "vdW-DF2": -2.99, "RPBE": -2.4}, {"member": "NH2", "note": "1.1 per nm²; N bonded to the surface's Ti at 1.87 Å, with 3 Ti–N bonds of the slab opened; in r²SCAN+rVV10 its class is unchecked against measurements; in RPA its class is unchecked against measurements", "RPA": -2.52, "r²SCAN+rVV10": -2.83, "rev-vdW-DF2": -2.83, "vdW-DF2": -3.37, "RPBE": -2.74}, {"member": "NH3", "note": "1.1 per nm²; N bonded to the surface's Ti at 2.21 Å; in r²SCAN+rVV10 its class is unchecked against measurements; its own record has a doubt; in RPA its class is unchecked against measurements", "RPA": -0.58, "r²SCAN+rVV10": -0.7, "rev-vdW-DF2": -0.61, "vdW-DF2": -1.09, "RPBE": -0.47}], "agreement": {"margin": 0.05, "all methods": {"on_each_member's_sign": {"agree": 3, "disagree": 0}, "on_each_pair's_order": {"agree": 3, "disagree": 0}}, "r²SCAN+rVV10 against RPA": {"on_each_member's_sign": {"agree": 3, "disagree": 0}, "on_each_pair's_order": {"agree": 3, "disagree": 0}, "mean_difference": -0.293, "mean_absolute_difference_as_percent_of_the_mean_size": 19.5, "mean_absolute_difference_in_changes_between_members_as_percent_of_their_mean_size": 17.0}, "rev-vdW-DF2 against RPA": {"on_each_member's_sign": {"agree": 3, "disagree": 0}, "on_each_pair's_order": {"agree": 3, "disagree": 0}, "mean_difference": -0.427, "mean_absolute_difference_as_percent_of_the_mean_size": 28.4, "mean_absolute_difference_in_changes_between_members_as_percent_of_their_mean_size": 46.9}, "vdW-DF2 against RPA": {"on_each_member's_sign": {"agree": 3, "disagree": 0}, "on_each_pair's_order": {"agree": 3, "disagree": 0}, "mean_difference": -0.98, "mean_absolute_difference_as_percent_of_the_mean_size": 65.2, "mean_absolute_difference_in_changes_between_members_as_percent_of_their_mean_size": 55.2}, "RPBE against RPA": {"on_each_member's_sign": {"agree": 3, "disagree": 0}, "on_each_pair's_order": {"agree": 3, "disagree": 0}, "mean_difference": -0.367, "mean_absolute_difference_as_percent_of_the_mean_size": 29.3, "mean_absolute_difference_in_changes_between_members_as_percent_of_their_mean_size": 56.7}}}]}